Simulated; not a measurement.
{"series": "Adsorption of the methylsilanes on Si(111), with one Cl on each top Si atom", "what_changes": "the number of methyl groups", "about": "These values are gathered from the members' own records, and the series may have further members that aren't given here. A pair of members is compared in the methods that have both. The methods disagree on it if two put it in opposite orders, each by more than any stated margin, and it's otherwise too close to tell if one is within that margin. Signs are counted likewise. A percentage is null where the mean size is within the margin. Agreement between methods doesn't show that they're right.", "quantities": [{"quantity": "adsorption energy, in eV", "methods_and_checks": ["Plane-wave PAW DFT, with one adsorbate in a periodic slab's cell. A learned potential proposed the poses, r²SCAN+rVV10 relaxed the best, and the other functionals took its lowest structure, which they relaxed again on metals and left as it was elsewhere, so another form may be lower in them. Each value is for the lowest structure found in which the adsorbate stays whole, counted from the clean slab and the free adsorbate, and is negative for binding. A member that reacted in every start, or in effect in its lowest structure, is missing. Reactions weren't searched for and no barrier was calculated, so a member with no remark on a lower product may be only metastable too. Members can also differ in their cell, as each one's coverage shows, and unlike surfaces in their slab's thickness and in how fully they're ended."], "members": [{"member": "SiH4", "note": "0.9 per nm²; no bond to the surface; its class is unchecked against measurements", "r²SCAN+rVV10": -0.14, "rev-vdW-DF2": -0.14, "RPBE-D3": -0.14, "HSE06-D3": -0.18, "ωB97M-V": -0.16}, {"member": "SiHMe3", "note": "0.9 per nm²; no bond to the surface; its class is unchecked against measurements", "r²SCAN+rVV10": -0.28, "rev-vdW-DF2": -0.28, "RPBE-D3": -0.3, "HSE06-D3": -0.34, "ωB97M-V": -0.33}, {"member": "SiMe4", "note": "0.9 per nm²; no bond to the surface; its class is unchecked against measurements", "r²SCAN+rVV10": -0.29, "rev-vdW-DF2": -0.29, "RPBE-D3": -0.31, "HSE06-D3": -0.35, "ωB97M-V": -0.34}], "agreement": {"margin": 0.05, "all methods": {"on_each_member's_sign": {"agree": 3, "disagree": 0}, "on_each_pair's_order": {"agree": 2, "disagree": 0, "too_close_to_tell": 1}}, "rev-vdW-DF2 against r²SCAN+rVV10": {"on_each_member's_sign": {"agree": 3, "disagree": 0}, "on_each_pair's_order": {"agree": 2, "disagree": 0, "too_close_to_tell": 1}, "mean_difference": 0.0, "mean_absolute_difference_as_percent_of_the_mean_size": 0.0, "mean_absolute_difference_in_changes_between_members_as_percent_of_their_mean_size": 0.0}, "RPBE-D3 against r²SCAN+rVV10": {"on_each_member's_sign": {"agree": 3, "disagree": 0}, "on_each_pair's_order": {"agree": 2, "disagree": 0, "too_close_to_tell": 1}, "mean_difference": -0.0133, "mean_absolute_difference_as_percent_of_the_mean_size": 5.6, "mean_absolute_difference_in_changes_between_members_as_percent_of_their_mean_size": 13.3}, "HSE06-D3 against r²SCAN+rVV10": {"on_each_member's_sign": {"agree": 3, "disagree": 0}, "on_each_pair's_order": {"agree": 2, "disagree": 0, "too_close_to_tell": 1}, "mean_difference": -0.0533, "mean_absolute_difference_as_percent_of_the_mean_size": 22.5, "mean_absolute_difference_in_changes_between_members_as_percent_of_their_mean_size": 13.3}, "ωB97M-V against r²SCAN+rVV10": {"on_each_member's_sign": {"agree": 3, "disagree": 0}, "on_each_pair's_order": {"agree": 2, "disagree": 0, "too_close_to_tell": 1}, "mean_difference": -0.04, "mean_absolute_difference_as_percent_of_the_mean_size": 16.9, "mean_absolute_difference_in_changes_between_members_as_percent_of_their_mean_size": 20.0}}}]}